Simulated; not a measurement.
{"material": "P-3m1 Co₂AlSi₂(01-11) on P-4m2 InGaAs₂(001) [zincblende (100)]", "family": "metals on semiconductors and insulators", "design": {"substrate": "InGaAs2", "film": "Co2AlSi2", "fit": 1}, "method": "One abrupt interface between two stoichiometric slabs in vacuum, at 0 K, with the film strained to the substrate. Indices are on the axes of each space group's standard setting. Each crystal was relaxed beforehand in r²SCAN+rVV10 in VASP. The learned potential PET-MAD ranked its faces and endings, and with D3 chose the arrangement, and but for magnetic metals and some other magnets set the film's thinning and inner displacements and each slab's far face, which DFT holds as they are. r²SCAN+rVV10 in our DFT code (PAW, 480 eV, dipole correction) relaxed up to 6 Å on each side of the interface, and the same atoms of each slab alone, for up to three pairs of endings. The values are those of the pair with the highest work of separation less the cost of its two cuts, which is the potential's less what the bare slabs gain in DFT. Band edges are those of the unstrained bulk crystals in HSE06, plus any spin–orbit shift from r²SCAN in VASP, lined up by the atoms' potentials in each slab's middle, and followed to the interface along any field there.", "check_against_measurements": {"summary": "The barriers were compared with published measurements on 249 pairs, whatever face was measured and with a pair's two barriers related by its measured gap, and were 0.45 eV off for electrons and 0.53 for holes (root mean square), with the largest misses on wide gaps. Their differences between two substrates under one metal beat predicting none, though for electrons only narrowly without the gaps of over 5 eV, but those between two metals on one substrate didn't: they were 0.44 eV off against 0.38, though 70% of those measured at 0.2 eV or more had the right sign. The works were compared with those of 62 pairs, mostly from liquid drops on ceramics or glass and then raised by 28% (the median by which the solid metals' calculated surface energies exceed their liquids' measured surface tensions), and were 0.76 J/m² too high on average, most of all on nitrides, SiC and diamond, and their differences were worse than predicting none (1.04 against 0.54 J/m²). The dipole is unchecked. Where two metals' barriers were calculated to differ by 0.65 eV or more, the measured difference was typically a third of that, so a ranking of metals is the calculation's, and may not hold in real contacts. The 25 electron barriers that were calculated at 0.6 eV or less, with 1.5 eV or more for holes, were 0.5 eV too low on average. About a fifth of the library was added after this comparison: most of its magnets, ordered alloys and semimetals, every crystal of over 24 atoms, and those with Pr, Nd or a noble gas. Eleven electron barriers with those metals, seven of them Cr's, were then 0.77 eV off, or 0.43 without Cr on BN, which was 2.2 eV too low. Three more were stopped unfinished.", "properties": {"electron barrier": {"bar": "missed, with an error in a change of substrate of 0.63 eV, against a bar of 0.40 and 1.31 for predicting no change", "least_change_taken_as_resolved": "0.65 eV"}, "hole barrier": {"bar": "missed, with an error in a change of substrate of 0.80 eV, against a bar of 0.40 and 1.71 for predicting no change", "least_change_taken_as_resolved": "0.8 eV"}}, "failed": {"a barrier's change between two metals on one substrate": "an error of 0.44 eV, against a bar of 0.40 and 0.38 for predicting no change", "work of separation": "an error in a change of 1.04 J/m², against a bar of 0.45 and 0.54 for predicting no change"}}, "warnings": ["Under this face, InGaAs₂'s ordered cell has planes with unlike shares of In and Ga, where a random alloy's are alike. So its bare levels and the values belong to this ordering and ending, and needn't be the alloy's.", "InGaAs₂ is a small ordered cell, which stands for a crystal whose mixed atoms are usually disordered. Its gap and band edges may differ from a random one's by a few tenths of an eV.", "Nothing tests how far the two crystals would react in time, or whether this interface could be grown. Other faces, endings or oxygen contents can give very different values."], "caution": "Some of these results are doubtful; see the notes after them.", "substrate": {"formula": "InGaAs2", "space_group": "P-4m2", "lattice_lengths_A": [4.129, 4.129, 5.929], "face": "(001)", "cells_in_the_ending": 2, "outer_planes_before_relaxing": "Ga, As₂ at 1.4 Å, In₂ at 3.0 Å", "on_the_relaxed_bare_face": "each element's outermost atom lies at a depth of 0.0 Å for Ga, 0.0 Å for As and 1.8 Å for In", "hse06_gap_eV": 0.56, "r2scan_rvv10_gap_without_spin_orbit_coupling_eV": 0.33, "spin_orbit_coupling_included": true, "bare_ionisation_energy_eV": 4.89, "bare_electron_affinity_eV": 4.33}, "film": {"formula": "Co2AlSi2", "space_group": "P-3m1", "lattice_lengths_A": [3.884, 3.884, 4.58], "face": "(01-11)", "cells_in_the_ending": 1, "outer_planes_before_relaxing": "Si, Co at 0.4 Å, Al at 0.9 Å, Co at 1.3 Å", "on_the_relaxed_bare_face": "each element's outermost atom lies at a depth of 0.0 Å for Si, 0.2 Å for Co and 0.3 Å for Al", "note": "The lattice lengths are the unstrained crystal's, and the bare levels the strained film's.", "bare_work_function_eV": 4.78}, "fit": "3 cells of Co₂AlSi₂(01-11) on 4 of InGaAs₂(001), with [1-101] along [010], in 68.2 Å² and 139 atoms; the film is strained by +2.8% and +0.2% in the plane and −1.2% along its normal", "values": {"electron_barrier_eV": 0.05, "hole_barrier_eV": 0.51, "work_of_separation_J_per_m2": 1.43, "shortest_distance_across_A": 2.38, "interface_dipole_eV": 0.4}, "standard_errors": {"work_of_separation_J_per_m2": 0.01, "electron_barrier_eV": 0.2, "hole_barrier_eV": 0.2, "interface_dipole_eV": 0.26, "shortest_distance_across_A": 0.05}, "definitions": {"electron_barrier_eV": "The substrate's conduction edge less the Fermi level.", "hole_barrier_eV": "The Fermi level less the substrate's valence edge.", "work_of_separation_J_per_m2": "The energy to part the interface into two relaxed slabs, with the film still strained.", "shortest_distance_across_A": "The shortest distance between an atom of the substrate and one of the film.", "interface_dipole_eV": "How far joining raises the film's levels against the substrate's, from where a common vacuum level puts them.", "standard_errors": "Rough allowances for tied endings, a field in a slab, charge in r²SCAN's bands or a semimetal's gap on the k-mesh. They aren't statistical, and leave out the method's own error."}, "search": ["the learned potential PET-MAD, with D3's dispersion, relaxed 32 placings of 2 pairs of endings, and has a work of separation of 1.53 J/m² for this one", "InGaAs₂(001) is made neutral by a partly filled outer plane, and ends, before relaxing and in 2 cells of its face, in Ga, As₂ at 1.4 Å, In₂ at 3.0 Å", "Co₂AlSi₂ ends, before relaxing and in one cell of its face, in Si, Co at 0.4 Å, Al at 0.9 Å, Co at 1.3 Å", "InGaAs₂'s indices are on its ordered cell's axes, and its (001) is the (100) face of its parent zincblende"], "other_endings": ["in the same DFT with InGaAs₂ ending in In, As₂ at 1.6 Å, Ga₂ at 3.0 Å, which ranks 0.01 J/m² behind: electron barrier 0.05 eV, hole barrier 0.51 eV, dipole +0.74 eV and work of separation 1.46 J/m², with a bare ionisation energy of 4.54 eV for InGaAs₂ and Co–As nearest across (its joined cell's furthest atom, of In, moved 1.02 Å; less sure, for charge in r²SCAN's own bands)", "another pair of endings ties with the first, in this ranking or in the potential's alone, so its values could have come first"], "bonding": "shortest distance across 2.38 Å (Co–Ga, the film's atom first); contacts within 1.17 times their covalent radii and 0.7 Å of both atoms' shortest: Co–Ga 5.9 per nm² at 2.38–2.88 Å, Si–As 2.9 per nm² at 2.40–2.68 Å, Co–As 4.4 per nm² at 2.48–2.57 Å, Al–Ga 2.9 per nm² at 2.51–2.67 Å, Si–Ga 1.5 per nm² at 2.62 Å, Al–As 1.5 per nm² at 2.70 Å", "structure": {"cell_A": [[0.0, 8.257, 0.0], [-8.257, 0.0, 0.0], [0.0, 0.0, 50.4]], "symbols": "Ga As As In In As As Ga Ga As As In In As As Ga Ga As As In In As As Ga Ga As As In In As As Ga Ga As As In In As As Ga Ga As As In In As As Ga Ga As As In In As As Ga Ga As As In In As As Ga Si Co Al Co Si Si Co Al Co Si Si Co Al Co Si Si Co Al Co Si Si Co Al Co Si Si Co Al Co Si Si Co Al Co Si Si Co Al Co Si Si Co Al Co Si Si Co Al Co Si Si Co Al Co Si Si Co Al Co Si Si Co Al Co Si Si Co Al Co Si Si Co Al Co Si", "substrate_atoms": 64, "positions_from_the_learned_potential_A": [[-2.06, 6.19, 7.62], [-6.2, 4.36, 7.65], [-2.07, 3.89, 7.65], [-0.0, 8.25, 9.34], [-0.0, 4.12, 9.34], [-8.25, 6.19, 10.96], [-0.0, 2.06, 10.96], [-2.06, 6.19, 12.31], [-2.06, 2.06, 12.31], [-6.19, 4.13, 13.68], [-2.06, 4.13, 13.68], [0.0, 0.0, 15.28], [0.0, 4.13, 15.28], [0.0, 6.19, 16.88], [0.0, 2.06, 16.88], [-2.06, 6.19, 18.24], [-2.06, 2.06, 18.24], [-6.19, 4.13, 19.61], [-2.06, 4.13, 19.61], [0.0, 0.0, 21.21], [0.0, 4.13, 21.21], [0.0, 6.19, 22.81], [0.0, 2.06, 22.81], [-2.06, 6.19, 24.17], [-2.06, 2.06, 24.17], [-6.02, 4.14, 25.55], [-2.12, 4.13, 25.51], [-0.02, 8.0, 27.12], [-8.21, 4.0, 26.88], [-0.19, 5.85, 28.68], [-0.08, 1.97, 28.5], [-2.05, 1.17, 29.6], [-6.19, 2.06, 7.62], [-2.07, 0.23, 7.65], [-6.19, 8.02, 7.65], [-4.13, 4.12, 9.34], [-4.13, 8.25, 9.34], [-4.12, 2.06, 10.96], [-4.13, 6.19, 10.96], [-6.19, 2.06, 12.31], [-6.19, 6.19, 12.31], [-2.06, 0.0, 13.68], [-6.19, 0.0, 13.68], [-4.13, 4.13, 15.28], [-4.13, 0.0, 15.28], [-4.13, 2.06, 16.88], [-4.13, 6.19, 16.88], [-6.19, 2.06, 18.24], [-6.19, 6.19, 18.24], [-2.06, 0.0, 19.61], [-6.19, 0.0, 19.61], [-4.13, 4.13, 21.21], [-4.13, 0.0, 21.21], [-4.13, 2.06, 22.81], [-4.13, 6.19, 22.81], [-6.19, 2.06, 24.17], [-6.19, 6.19, 24.17], [-2.11, 0.01, 25.56], [-6.2, 8.23, 25.55], [-4.01, 4.27, 27.34], [-4.18, 0.26, 27.19], [-4.36, 2.28, 29.02], [-3.95, 6.52, 28.96], [-6.34, 6.34, 29.63], [-6.88, 3.88, 42.78], [-6.35, 1.66, 42.51], [-0.46, 2.04, 42.39], [-8.2, 8.06, 41.74], [-5.02, 3.0, 41.35], [-6.87, 1.14, 40.36], [-0.95, 1.55, 39.95], [-0.48, 7.53, 39.52], [-5.53, 2.47, 39.06], [-7.88, 2.88, 38.7], [-1.45, 1.05, 37.68], [-6.55, 4.21, 37.29], [-6.09, 1.92, 36.85], [-0.11, 2.38, 36.41], [-7.97, 0.03, 36.01], [-7.05, 3.71, 35.01], [-6.65, 1.36, 34.62], [-0.68, 1.81, 34.18], [-0.21, 7.78, 33.72], [-5.33, 2.69, 33.34], [-7.17, 0.89, 32.34], [-1.25, 1.26, 31.93], [-3.55, 1.75, 31.54], [-5.77, 2.15, 31.08], [-8.04, 2.67, 30.76], [-4.13, 1.13, 42.78], [-3.6, 7.16, 42.51], [-5.97, 7.55, 42.39], [-5.45, 5.31, 41.74], [-2.26, 0.24, 41.35], [-4.11, 6.65, 40.36], [-6.46, 7.05, 39.95], [-5.99, 4.77, 39.52], [-2.78, 7.98, 39.06], [-5.13, 0.13, 38.7], [-6.96, 6.56, 37.68], [-3.8, 1.45, 37.29], [-3.33, 7.42, 36.85], [-5.62, 7.89, 36.41], [-5.22, 5.53, 36.01], [-4.3, 0.96, 35.01], [-3.89, 6.86, 34.63], [-6.19, 7.32, 34.18], [-5.73, 5.03, 33.76], [-2.55, 8.17, 33.34], [-4.35, 6.35, 32.42], [-6.73, 6.77, 31.95], [-0.75, 7.26, 31.36], [-3.09, 7.65, 31.02], [-5.31, 8.21, 31.0], [-1.38, 6.64, 42.78], [-0.84, 4.41, 42.51], [-3.21, 4.79, 42.39], [-2.7, 2.56, 41.74], [-7.77, 5.75, 41.35], [-1.36, 3.89, 40.36], [-3.71, 4.3, 39.95], [-3.23, 2.02, 39.52], [-0.03, 5.23, 39.06], [-2.38, 5.63, 38.7], [-4.2, 3.81, 37.68], [-1.05, 6.96, 37.29], [-0.58, 4.67, 36.85], [-2.87, 5.14, 36.41], [-2.46, 2.78, 36.01], [-1.53, 6.46, 35.0], [-1.13, 4.11, 34.61], [-3.43, 4.56, 34.21], [-2.96, 2.27, 33.77], [-8.08, 5.43, 33.3], [-1.62, 3.6, 32.33], [-3.94, 4.06, 32.04], [-6.25, 4.43, 31.49], [-0.32, 4.96, 31.02], [-2.57, 5.41, 30.9]], "relaxed_positions_A": [[-2.06, 6.19, 7.62], [-6.2, 4.36, 7.65], [-2.07, 3.89, 7.65], [-0.0, 8.25, 9.34], [-0.0, 4.12, 9.34], [-8.25, 6.19, 10.96], [-0.0, 2.06, 10.96], [-2.06, 6.19, 12.31], [-2.06, 2.06, 12.31], [-6.19, 4.13, 13.68], [-2.06, 4.13, 13.68], [0.0, 0.0, 15.28], [0.0, 4.13, 15.28], [0.0, 6.19, 16.88], [0.0, 2.06, 16.88], [-2.06, 6.19, 18.24], [-2.06, 2.06, 18.24], [-6.19, 4.13, 19.61], [-2.06, 4.13, 19.61], [0.0, 0.0, 21.21], [0.0, 4.13, 21.21], [0.0, 6.19, 22.81], [0.0, 2.06, 22.81], [-2.06, 6.19, 24.17], [-2.06, 2.06, 24.17], [-6.03, 4.14, 25.55], [-2.14, 4.13, 25.5], [0.01, 8.0, 27.13], [-8.23, 4.01, 26.88], [-0.28, 5.86, 28.66], [-0.08, 1.97, 28.5], [-2.03, 1.14, 29.62], [-6.19, 2.06, 7.62], [-2.07, 0.23, 7.65], [-6.19, 8.02, 7.65], [-4.13, 4.12, 9.34], [-4.13, 8.25, 9.34], [-4.12, 2.06, 10.96], [-4.13, 6.19, 10.96], [-6.19, 2.06, 12.31], [-6.19, 6.19, 12.31], [-2.06, 0.0, 13.68], [-6.19, 0.0, 13.68], [-4.13, 4.13, 15.28], [-4.13, 0.0, 15.28], [-4.13, 2.06, 16.88], [-4.13, 6.19, 16.88], [-6.19, 2.06, 18.24], [-6.19, 6.19, 18.24], [-2.06, 0.0, 19.61], [-6.19, 0.0, 19.61], [-4.13, 4.13, 21.21], [-4.13, 0.0, 21.21], [-4.13, 2.06, 22.81], [-4.13, 6.19, 22.81], [-6.19, 2.06, 24.17], [-6.19, 6.19, 24.17], [-2.1, 0.01, 25.57], [-6.18, 8.24, 25.54], [-4.03, 4.25, 27.35], [-4.17, 0.24, 27.21], [-4.38, 2.25, 29.03], [-4.01, 6.48, 28.95], [-6.42, 6.34, 29.65], [-6.89, 3.89, 42.83], [-6.36, 1.66, 42.56], [-0.47, 2.05, 42.43], [-8.21, 8.06, 41.78], [-5.02, 3.0, 41.39], [-6.88, 1.15, 40.41], [-0.96, 1.55, 39.99], [-0.49, 7.53, 39.56], [-5.54, 2.48, 39.11], [-7.89, 2.88, 38.74], [-1.46, 1.06, 37.73], [-6.56, 4.21, 37.34], [-6.09, 1.92, 36.89], [-0.12, 2.39, 36.45], [-7.98, 0.03, 36.06], [-7.05, 3.73, 35.05], [-6.64, 1.38, 34.66], [-0.68, 1.82, 34.22], [-0.21, 7.8, 33.74], [-5.32, 2.69, 33.37], [-7.17, 0.93, 32.39], [-1.23, 1.3, 31.96], [-3.52, 1.77, 31.54], [-5.76, 2.16, 31.09], [-8.03, 2.69, 30.77], [-4.14, 1.14, 42.83], [-3.61, 7.17, 42.56], [-5.98, 7.55, 42.43], [-5.46, 5.31, 41.78], [-2.27, 0.25, 41.39], [-4.12, 6.65, 40.41], [-6.47, 7.06, 39.99], [-6.0, 4.78, 39.56], [-2.79, 7.98, 39.11], [-5.14, 0.13, 38.74], [-6.96, 6.56, 37.73], [-3.81, 1.46, 37.34], [-3.34, 7.43, 36.89], [-5.63, 7.89, 36.45], [-5.22, 5.54, 36.06], [-4.29, 0.97, 35.05], [-3.88, 6.88, 34.67], [-6.19, 7.34, 34.22], [-5.73, 5.05, 33.78], [-2.55, 8.18, 33.35], [-4.34, 6.36, 32.45], [-6.73, 6.79, 31.96], [-0.75, 7.28, 31.4], [-3.09, 7.65, 31.04], [-5.29, 8.23, 31.07], [-1.39, 6.64, 42.83], [-0.85, 4.41, 42.56], [-3.22, 4.8, 42.43], [-2.71, 2.56, 41.78], [-7.78, 5.75, 41.39], [-1.37, 3.9, 40.41], [-3.71, 4.31, 39.99], [-3.24, 2.02, 39.56], [-0.04, 5.23, 39.11], [-2.39, 5.63, 38.74], [-4.21, 3.81, 37.73], [-1.06, 6.96, 37.34], [-0.59, 4.67, 36.89], [-2.88, 5.14, 36.45], [-2.47, 2.78, 36.06], [-1.52, 6.48, 35.04], [-1.13, 4.13, 34.64], [-3.43, 4.57, 34.26], [-2.96, 2.28, 33.79], [-8.08, 5.45, 33.32], [-1.59, 3.61, 32.35], [-3.92, 4.07, 32.08], [-6.23, 4.44, 31.52], [-0.3, 4.97, 31.02], [-2.56, 5.42, 30.94]], "largest_force_eV_per_A": 0.016}, "notes_on_the_results": {"known_limit": "Against measurements of liquid metals on crystals with a gap, this method's works of separation did worse than predicting no change. They are those of ideal, clean faces, and can be many times the measured ones, above all on diamond, SiC and nitrides. ", "warnings": ["InGaAs₂'s bare levels, and so the dipole, are those of its partly filled plane, and may be far from a real surface's. So may the line-up, where the crystals hardly bond.", "The Fermi level has reached r²SCAN's own conduction band, whose carriers hold it back, so the barriers are less sure. The edges are read just behind the relaxed atoms.", "Alone, the slab of InGaAs₂ has rearranged, moving an atom of Ga by 1.2 Å. Its bare levels are that slab's, and the work is measured against it."]}, "run_times": ["structure search with the learned potential PET-MAD and D3 (139 atoms): 304 s on 16 vCPUs (AMD EPYC).", "r²SCAN+rVV10 potentials and edges of a bulk crystal in our DFT code (4 atoms): 6 s on 16 vCPUs (AMD EPYC).", "HSE06 band edges of a bulk crystal in our DFT code (4 atoms): 7 s on 16 vCPUs (AMD EPYC).", "r²SCAN+rVV10 relaxation of a slab in our DFT code, 5 runs (64 to 139 atoms): 86 to 425 s each on 16 vCPUs (Intel Xeon).", "r²SCAN+rVV10 single point of a slab in our DFT code, 5 runs (64 to 139 atoms): 62 to 682 s each on 16 vCPUs (AMD EPYC, Intel Xeon)."]}